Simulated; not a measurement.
{"property": "energy of slip along a plane", "host": "SnO2", "host_structure": "rutile-type", "slip": "slip by [0 0 1] on (0 1 0)", "series": ["The slip by [0 0 1] on (0 1 0) in rutile-type crystals", "Slip in rutile-type SnO2"], "definition": "It's the generalised stacking-fault energy: the excess over the perfect crystal, for each unit of area, as the crystal above a plane slips on that below. Its highest value is the unstable fault energy, and isn't a dislocation's Peierls barrier. On the straight path the atoms and the cell relax only along the normal. Its second half mirrors its first. On the free path they also relax sideways, at right angles to the vector. No atom relaxes along the vector, and the plane keeps its smallest cell, so a lower route may exist. This slip was chosen for its wide gap and short vector, and needn't be one that the crystal uses. Where the plane has unlike gaps between its layers of atoms, the curve is for one of them, which the structure shows.", "method": "r²SCAN, with plane waves and PAW, in a leaning periodic cell of 30 atoms with no vacuum, and one slip plane in its 24 Å. The learned potential PET-MAD mapped 121 shifts, up to 1.1 Å to either side of the straight path, in each of 2 gaps between atomic planes, and chose the gap. Its lowest route gave the free path's starts. The plane waves faded out smoothly about a cutoff of 540 eV, with Gaussian smearing of 0.05 eV, and energies are taken to zero width. It was relaxed on 8×6×1 k-points, and its energy is on 14×10×1. The DFT code's search for lower electronic states ran on each final structure, and included magnetic ones. HSE06, PBEsol and LDA repeated the highest points as single points on r²SCAN's structures, at 510, 510 and 510 eV. The structures were scaled by 1.002 for PBEsol and 0.994 for LDA, which brings the pure host to that functional's own volume. HSE06 took the coarser mesh, and its energies add r²SCAN's change from that to the finer one. There is no spin–orbit coupling, and no vibration or temperature. Neighbours are listed out to 2.51 Å, or to 1.22 times the nearest one's distance if that is more.", "known_errors": "The energy of slip hasn't been checked against measurements. Cells half as long again moved six curves' tops by 0.3% on average. A search on a wider grid, with about four times the points, found no lower unbroken path for any of 20 curves drawn at random.", "geometry_r2SCAN": {"vector_in_the_printed_cells_ang": [-3.201, 0.0, 0.0], "its_length_ang": 3.201, "gap_between_the_atomic_planes_ang": 0.924}, "straight_path": {"highest_energy_mJ_per_m2": {"r2SCAN": 3369, "HSE06": 3387, "PBEsol": 3087, "LDA": 3307}, "agreement": "The methods agree on the sign. They span 300, or 9% of their mean size.", "its_share_of_the_vector": 0.5, "steepest_slope_r2SCAN_GPa": 33.89, "curve_r2SCAN": {"share_of_the_vector": [0.083, 0.167, 0.25, 0.333, 0.417, 0.5], "energy_mJ_per_m2": [379, 1214, 2089, 2796, 3229, 3369], "restoring_stress_GPa": [25.97, 33.89, 30.57, 21.78, 10.49, 0.0], "expansion_along_the_normal_ang": [0.05, 0.16, 0.28, 0.4, 0.51, 0.55], "gap_on_the_mesh_eV": [1.92, 1.4, 0.76, 0.2, 0.04, 0.06], "shortest_distance_across_the_plane_ang": ["Sn–O 1.91", "Sn–O 1.85", "Sn–O 1.82", "Sn–O 1.81", "Sn–O 1.82", "Sn–O 1.82"]}, "at_the_highest_point_r2SCAN": {"on_the_coarser_mesh_mJ_per_m2": 3365, "nearest_inequivalent_atoms": [{"element": "O", "height_ang": -2.23, "neighbours_ang": "1 Sn at 2.051, 2 Sn at 2.082", "bader_charge_e": -1.32}, {"element": "O", "height_ang": -1.66, "neighbours_ang": "2 Sn at 2.045, 1 Sn at 2.110", "bader_charge_e": -1.27}, {"element": "Sn", "height_ang": -0.78, "neighbours_ang": "1 O at 1.816, 2 O at 2.045, 1 O at 2.051", "bader_charge_e": 2.42}, {"element": "O", "height_ang": 0.78, "neighbours_ang": "1 Sn at 1.816, 1 Sn at 1.974", "bader_charge_e": -1.2}, {"element": "O", "height_ang": 1.11, "neighbours_ang": "2 Sn at 2.102", "bader_charge_e": -1.25}, {"element": "Sn", "height_ang": 2.12, "neighbours_ang": "1 O at 1.974, 3 O at 2.081, 2 O at 2.102", "bader_charge_e": 2.61}], "cell_ang": [[3.201, 0.0, 0.0], [0.0, 4.759, 0.0], [-1.6, 0.0, 24.345]], "atoms_ang": ["O 1.600 0.924 0.575", "O 0.000 3.303 1.109", "Sn 1.600 2.380 1.999", "O 0.000 1.456 2.957", "O 1.600 3.836 3.492", "Sn 0.000 0.000 4.380", "O 1.600 0.924 5.339", "O 0.000 3.303 5.878", "Sn 1.600 2.380 6.763", "O 0.000 1.456 7.721", "O 1.600 3.836 8.290", "Sn 0.000 0.000 9.166", "O 0.000 0.924 10.729", "O 1.600 3.303 11.062", "Sn 0.000 2.380 12.063", "O 1.600 1.456 13.022", "O 0.000 3.836 13.548", "Sn 1.600 0.000 14.439", "O 0.000 0.924 15.397", "O 1.600 3.303 15.929", "Sn 0.000 2.380 16.820", "O 1.600 1.456 17.777", "O 0.000 3.836 18.311", "Sn 1.600 0.000 19.201", "O 0.000 0.924 20.158", "O 1.600 3.303 20.692", "Sn 0.000 2.380 21.582", "O 1.600 1.456 22.539", "O 0.000 3.836 23.073", "Sn 1.600 0.000 23.963"]}}, "free_path": {"highest_energy_mJ_per_m2": {"r2SCAN": 2628, "HSE06": 2686, "PBEsol": 2414, "LDA": 2529}, "agreement": "The methods agree on the sign. They span 272, or 11% of their mean size.", "its_share_of_the_vector": 0.5, "curve_r2SCAN": {"share_of_the_vector": [0.083, 0.167, 0.25, 0.333, 0.417, 0.5, 0.583, 0.667, 0.75, 0.833, 0.917], "energy_mJ_per_m2": [351, 1010, 1634, 2145, 2498, 2628, 2498, 2145, 1634, 1010, 351], "restoring_stress_GPa": [22.49, 24.93, 21.48, 16.57, 9.47, 0.0, -9.47, -16.57, -21.48, -24.93, -22.49], "expansion_along_the_normal_ang": [0.04, 0.12, 0.19, 0.24, 0.25, 0.26, 0.25, 0.24, 0.19, 0.12, 0.04], "move_to_the_side_ang": [-0.05, -0.16, -0.27, -0.36, -0.42, -0.44, -0.42, -0.36, -0.27, -0.16, -0.05], "gap_on_the_mesh_eV": [1.96, 1.68, 1.45, 1.3, 1.17, 1.11, 1.17, 1.3, 1.45, 1.68, 1.96], "shortest_distance_across_the_plane_ang": ["Sn–O 1.93", "Sn–O 1.90", "Sn–O 1.89", "Sn–O 1.90", "Sn–O 1.92", "Sn–O 1.93", "Sn–O 1.92", "Sn–O 1.90", "Sn–O 1.89", "Sn–O 1.90", "Sn–O 1.93"]}, "at_the_highest_point_r2SCAN": {"on_the_coarser_mesh_mJ_per_m2": 2628, "nearest_inequivalent_atoms": [{"element": "O", "height_ang": -2.1, "neighbours_ang": "2 Sn at 2.058, 1 Sn at 2.150", "bader_charge_e": -1.29}, {"element": "O", "height_ang": -1.49, "neighbours_ang": "2 Sn at 2.052, 1 Sn at 2.147", "bader_charge_e": -1.25}, {"element": "Sn", "height_ang": -0.49, "neighbours_ang": "1 O at 1.926, 2 O at 2.052, 1 O at 2.150, 2 O at 2.396", "bader_charge_e": 2.49}, {"element": "O", "height_ang": 0.49, "neighbours_ang": "1 Sn at 1.926, 1 Sn at 1.968", "bader_charge_e": -1.25}, {"element": "O", "height_ang": 1.11, "neighbours_ang": "2 Sn at 2.189, 2 Sn at 2.396, 1 O at 2.599", "bader_charge_e": -1.29}, {"element": "Sn", "height_ang": 2.07, "neighbours_ang": "1 O at 1.968, 2 O at 2.049, 1 O at 2.061, 2 O at 2.189", "bader_charge_e": 2.59}], "cell_ang": [[3.201, 0.0, 0.0], [0.0, 4.759, 0.0], [-1.6, 0.441, 24.052]], "atoms_ang": ["O 1.600 0.913 0.529", "O 0.000 3.295 1.075", "Sn 1.600 2.363 1.992", "O 0.000 1.428 2.901", "O 1.600 3.803 3.467", "Sn 0.000 4.748 4.374", "O 1.600 0.938 5.262", "O 0.000 3.320 5.869", "Sn 1.600 2.354 6.756", "O 0.000 1.389 7.617", "O 1.600 3.922 8.223", "Sn 0.000 4.723 9.226", "O 0.000 1.626 10.199", "O 1.600 3.928 10.822", "Sn 0.000 2.788 11.787", "O 1.600 1.938 12.742", "O 0.000 4.287 13.201", "Sn 1.600 0.427 14.145", "O 0.000 1.336 15.081", "O 1.600 3.721 15.592", "Sn 0.000 2.804 16.525", "O 1.600 1.886 17.453", "O 0.000 4.264 17.976", "Sn 1.600 0.426 18.904", "O 0.000 1.348 19.828", "O 1.600 3.728 20.359", "Sn 0.000 2.804 21.283", "O 1.600 1.880 22.205", "O 0.000 4.259 22.742", "Sn 1.600 0.426 23.663"]}}, "perfect_crystal_r2SCAN": {"space_group": "P4_2/mnm (136)", "unstrained_cell_to_which_the_indices_refer": {"a_ang": 4.759, "b_ang": 4.759, "c_ang": 3.201, "alpha": 90.0, "beta": 90.0, "gamma": 90.0}, "bulk_modulus_at_fixed_shape_and_sites_GPa": 216, "unstrained_gap_eV": 1.78, "atoms": [{"element": "O", "neighbours_ang": "1 Sn at 2.059, 2 Sn at 2.066", "bader_charge_e": -1.31}, {"element": "Sn", "neighbours_ang": "2 O at 2.059, 4 O at 2.066", "bader_charge_e": 2.63}]}, "run_times": ["r²SCAN relaxation of the perfect crystal, in the DFT code (6 atoms): 17 s on 8 vCPUs (AMD EPYC).", "a search of paths of slip on the learned potential PET-MAD (18 atoms): 79 s on 16 vCPUs (Intel Xeon).", "r²SCAN single points of the perfect crystal, in the DFT code (30 atoms): 167 s on 8 vCPUs (Intel Xeon).", "r²SCAN relaxations and single points along a slip, in the DFT code, 18 runs (30 atoms): 124 to 1,055 s each on 16 vCPUs (AMD EPYC, Intel Xeon).", "HSE06 single points on r²SCAN's structures, in the DFT code (30 atoms): 1,516 s on 16 vCPUs (Intel Xeon).", "PBEsol search for the perfect crystal's volume, in the DFT code (6 atoms): 7 s on 8 vCPUs (AMD EPYC).", "PBEsol single points on r²SCAN's structures, in the DFT code (30 atoms): 469 s on 16 vCPUs (Intel Xeon).", "LDA search for the perfect crystal's volume, in the DFT code (6 atoms): 7 s on 8 vCPUs (AMD EPYC).", "LDA single points on r²SCAN's structures, in the DFT code (30 atoms): 324 s on 16 vCPUs (Intel Xeon)."]}